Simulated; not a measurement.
{"material": "TaB2", "structure_type": "space group P6/mmm", "space_group": "P6/mmm (191)", "method": "Plane-wave PAW DFT, on a perfect, fully ordered crystal. r²SCAN, PBEsol and RPBE each relaxed it at 0 K within its space group, and searched its primitive cell for a lower electronic or magnetic state. Each keeps its own lattice. The main method is r²SCAN, whose lattice and moments any further method takes, with no such search. Spin–orbit coupling is left out unless it's named. The values are thermal means at 295 K over the interpolated bands' Fermi surface, of both spins. ρλ is the resistivity times the mean free path if every state has the same path, and at equal specularity and reflection a lower one usually means that walls and grain boundaries cost less. Its mean is that of the mean conductivity. The ballistic conductance is per area of the named plane. Sheets are counted in the double-zone scheme where the space group sticks bands together. These values have no lab check of their own.", "conventional_cell_by_method": {"r²SCAN": {"a_A": 3.0903, "c_A": 3.3039}, "PBEsol": {"a_A": 3.0865, "c_A": 3.2809}, "RPBE": {"a_A": 3.1151, "c_A": 3.339}}, "primitive_cell_in_r²SCAN": {"vectors_A": [[3.0903, 0.0, 0.0], [-1.5451, 2.6763, 0.0], [0.0, 0.0, 3.3039]], "fractional_sites": [["Ta", 0.0, 0.0, 0.0], ["B", 0.3333, 0.6667, 0.5], ["B", 0.6667, 0.3333, 0.5]]}, "doubts": ["Some of these results are doubtful; see the notes after them."], "by_method": {"r²SCAN": {"rho_lambda_1e-16_ohm_m2": {"along a": 5.85, "along c": 5.57, "mean": 5.75}, "ballistic_conductance_1e15_S_m2": {"(0001)": 1.32, "(10-10)": 1.29, "(11-20)": 1.3, "(10-11)": 1.3, "mean over all planes": 1.3}, "area_of_both_spins_per_A2": 53.2, "mean_speed_1e5_m_s": 10.2, "states_per_eV_and_atom": 0.311}, "PBEsol": {"rho_lambda_1e-16_ohm_m2": {"along a": 5.83, "along c": 5.58, "mean": 5.74}, "ballistic_conductance_1e15_S_m2": {"(0001)": 1.32, "(10-10)": 1.29, "(11-20)": 1.31, "(10-11)": 1.3, "mean over all planes": 1.31}, "area_of_both_spins_per_A2": 53.3, "mean_speed_1e5_m_s": 9.9, "states_per_eV_and_atom": 0.318}, "RPBE": {"rho_lambda_1e-16_ohm_m2": {"along a": 5.94, "along c": 5.72, "mean": 5.87}, "ballistic_conductance_1e15_S_m2": {"(0001)": 1.29, "(10-10)": 1.27, "(11-20)": 1.28, "(10-11)": 1.27, "mean over all planes": 1.28}, "area_of_both_spins_per_A2": 52.1, "mean_speed_1e5_m_s": 9.54, "states_per_eV_and_atom": 0.336}, "r²SCAN with spin–orbit coupling": {"rho_lambda_1e-16_ohm_m2": {"along a": 6.12, "along c": 5.62, "mean": 5.95}, "ballistic_conductance_1e15_S_m2": {"(0001)": 1.3, "(10-10)": 1.24, "(11-20)": 1.25, "(10-11)": 1.26, "mean over all planes": 1.26}, "area_of_both_spins_per_A2": 51.4, "mean_speed_1e5_m_s": 10.0, "states_per_eV_and_atom": 0.309}, "LAK": {"rho_lambda_1e-16_ohm_m2": {"along a": 5.83, "along c": 5.44, "mean": 5.69}, "ballistic_conductance_1e15_S_m2": {"(0001)": 1.35, "(10-10)": 1.29, "(11-20)": 1.31, "(10-11)": 1.31, "mean over all planes": 1.32}, "area_of_both_spins_per_A2": 53.7, "mean_speed_1e5_m_s": 10.4, "states_per_eV_and_atom": 0.314}, "TASK": {"rho_lambda_1e-16_ohm_m2": {"along a": 5.89, "along c": 5.52, "mean": 5.76}, "ballistic_conductance_1e15_S_m2": {"(0001)": 1.33, "(10-10)": 1.28, "(11-20)": 1.3, "(10-11)": 1.3, "mean over all planes": 1.3}, "area_of_both_spins_per_A2": 53.1, "mean_speed_1e5_m_s": 10.7, "states_per_eV_and_atom": 0.299}, "HSE06": {"rho_lambda_1e-16_ohm_m2": {"along a": 5.83, "along c": 5.61, "mean": 5.75}, "ballistic_conductance_1e15_S_m2": {"(0001)": 1.32, "(10-10)": 1.29, "(11-20)": 1.31, "(10-11)": 1.3, "mean over all planes": 1.3}, "area_of_both_spins_per_A2": 53.1, "mean_speed_1e5_m_s": 11.3, "states_per_eV_and_atom": 0.28}}, "mean_rho_lambda": {"range_across_methods_as_percent_of_their_mean": 4.4, "over_copper's_in_the_same_functional": {"r²SCAN": 0.875, "PBEsol": 0.88, "RPBE": 0.847, "r²SCAN with spin–orbit coupling": 0.903, "LAK": 0.863, "TASK": 0.877, "HSE06": 0.874}}, "sheets_in_r²SCAN_at_0_K_with_at_least_1_percent_of_the_area": [{"copies": 1, "form": "open", "percent_of_the_area": 71.0, "mean_speed_1e5_m_s": 10.8}, {"copies": 1, "form": "closed, around electrons", "percent_of_the_area": 17.0, "mean_speed_1e5_m_s": 7.57}, {"copies": 1, "form": "closed, around electrons", "percent_of_the_area": 3.2, "mean_speed_1e5_m_s": 11.9}, {"copies": 6, "form": "closed, around electrons", "percent_of_the_area": 8.4, "mean_speed_1e5_m_s": 10.3}], "percent_of_the_projected_states_within_0.1_eV_of_the_Fermi_level_in_r²SCAN": {"Ta p": 1, "Ta d": 69, "B s": 2, "B p": 28}, "notes_on_the_results": {"doubts": ["In r²SCAN with spin–orbit coupling the program warned that its phonons hadn't converged with their meshes."]}, "run_times": ["r²SCAN relaxation of the crystal, with a search for lower electronic states, in the DFT code (3 atoms): 20 s on 32 vCPUs (AMD EPYC).", "PBEsol relaxation of the crystal, with a search for lower electronic states, in the DFT code (3 atoms): 15 s on 32 vCPUs (AMD EPYC).", "RPBE relaxation of the crystal, with a search for lower electronic states, in the DFT code (3 atoms): 37 s on 32 vCPUs (Intel Xeon).", "r²SCAN Fermi surface, in the DFT code (3 atoms): 14 s on 16 vCPUs (AMD EPYC).", "PBEsol Fermi surface, in the DFT code (3 atoms): 5 s on 16 vCPUs (AMD EPYC).", "RPBE Fermi surface, in the DFT code (3 atoms): 5 s on 16 vCPUs (AMD EPYC).", "r²SCAN with spin–orbit coupling Fermi surface, in the DFT code (3 atoms): 11 s on 16 vCPUs (AMD EPYC).", "LAK Fermi surface, in the DFT code (3 atoms): 17 s on 16 vCPUs (Intel Xeon).", "TASK Fermi surface, in the DFT code (3 atoms): 9 s on 16 vCPUs (AMD EPYC).", "HSE06 Fermi surface, in the DFT code (3 atoms): 27 s on 16 vCPUs (Intel Xeon)."]}